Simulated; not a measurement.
{"series": "The cleavage of fcc Al on (1 1 1), with guests between sites, 1 in 4 cells", "what_changes": "the guest", "about": "These values are gathered from the members' own records, and the series may have further members that aren't given here. A pair of members is compared in the methods that have both. The methods disagree on it if two put it in opposite orders, each by more than any stated margin, and it's otherwise too close to tell if one is within that margin. Signs are counted likewise. A percentage is null where the mean size is within the margin. Agreement between methods doesn't show that they're right.", "quantities": [{"quantity": "the change in the relaxed work of separation, in eV for each guest"}, {"quantity": "the change in the peak of the rigid traction, in per cent", "methods_and_checks": [{"for": ["H"], "about": "The work of separation is the energy to part the crystal at a cut, per unit area, and so is the sum of the two new faces' energies. The rigid one moves the two sides apart with no atom relaxed, and the traction is its slope with the opening. The relaxed work's change for each guest is the guest's energy on the new face less that in the crystal, which is the segregation energy in Rice and Wang's theory of embrittlement. A negative one weakens the crystal. The number of guests is fixed, as in a fast fracture, and every cell is neutral. r²SCAN relaxed a member in VASP 6.6.1 (a patched build), and any other functional is a single point on its structures, strained to its own lattice but for HSE06 and r²SCAN+rVV10. On the cases calculated so far, the main method passed its check against published measurements, most of them taken from abstracts or at second hand: against hydrogen's measured heats of adsorption on metals, less those of solution, the sign was right in 16 of 16. The size was off by 27% (0.19 eV) at the median of 16, and typically 1.3 times the measured one, and the order was right in 96% of the pairs whose measurements differ by over 30%."}, {"for": ["He", "B", "C", "N", "O", "F"], "about": "The work of separation is the energy to part the crystal at a cut, per unit area, and so is the sum of the two new faces' energies. The rigid one moves the two sides apart with no atom relaxed, and the traction is its slope with the opening. The relaxed work's change for each guest is the guest's energy on the new face less that in the crystal, which is the segregation energy in Rice and Wang's theory of embrittlement. A negative one weakens the crystal. The number of guests is fixed, as in a fast fracture, and every cell is neutral. r²SCAN relaxed a member in VASP 6.6.1 (a patched build), and any other functional is a single point on its structures, strained to its own lattice but for HSE06 and r²SCAN+rVV10. Values of this sort haven't been checked against measurements."}], "agreement": {"margin": 1.0, "all methods": {"on_each_pair's_order": {"agree": 21, "disagree": 0}}, "PBEsol against r2SCAN": {"on_each_pair's_order": {"agree": 21, "disagree": 0}, "mean_difference": 12.5, "mean_absolute_difference_as_percent_of_the_mean_size": 43.4}, "RPBE against r2SCAN": {"on_each_pair's_order": {"agree": 21, "disagree": 0}, "mean_difference": 6.11, "mean_absolute_difference_as_percent_of_the_mean_size": 23.7}, "r2SCAN+rVV10 against r2SCAN": {"on_each_pair's_order": {"agree": 21, "disagree": 0}, "mean_difference": 1.59, "mean_absolute_difference_as_percent_of_the_mean_size": 5.5}}}]}